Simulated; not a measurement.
{"material": "C2/m In₂Si₂O₇(010) on P6₃mc CdSe(10-10)", "family": "junctions of semiconductors and insulators", "design": {"substrate": "CdSe", "film": "In2Si2O7", "fit": 1}, "method": "One abrupt interface between two stoichiometric slabs in vacuum, at 0 K, with the film strained to the substrate. Indices are on the axes of each space group's standard setting. Each crystal was relaxed beforehand in r²SCAN+rVV10 in VASP. The learned potential PET-MAD ranked its faces and endings, and with D3 chose the arrangement, and but for magnetic metals and some other magnets set the film's thinning and inner displacements and each slab's far face, which DFT holds as they are. r²SCAN+rVV10 in our DFT code (PAW, 480 eV, dipole correction) relaxed up to 6 Å on each side of the interface, and the same atoms of each slab alone, for up to three pairs of endings. The values are those of the pair with the highest work of separation less the cost of its two cuts, which is the potential's less what the bare slabs gain in DFT. Band edges are those of the unstrained bulk crystals in HSE06, plus any spin–orbit shift from r²SCAN in VASP, lined up by the atoms' potentials in each slab's middle, and followed to the interface along any field there.", "check_against_measurements": {"summary": "The valence offsets were compared with published measurements on 103 pairs, whatever face was measured, and the conduction offsets on 40, many of them derived from measured gaps. They were 0.91 and 0.93 eV off (root mean square). Half of the valence offsets were within 0.38 eV, but 19 missed by over 1 eV, and the worst by 3.9 eV. Sorted afterwards, those with a face that is said to be made neutral by a partly filled plane, or with a warning of a field, did no better than predicting no change, and those with a gap of over 6 eV were about 1.2 eV off. The work and the dipole are unchecked. About a fifth of the library was added after this comparison: most of its magnets, ordered alloys and semimetals, every crystal of over 24 atoms, and those with Pr, Nd or a noble gas.", "properties": {"valence offset": {"bar": "missed, with a mean error in a change of 0.92 eV, against a bar of 0.35 and 1.76 for predicting no change", "least_change_taken_as_resolved": "0.95 eV"}, "conduction offset": {"bar": "missed, with a mean error in a change of 0.70 eV, against a bar of 0.35 and 1.42 for predicting no change", "least_change_taken_as_resolved": "0.95 eV"}}}, "warnings": ["Nothing tests how far the two crystals would react in time, or whether this interface could be grown. Other faces, endings or oxygen contents can give very different values."], "caution": "Some of these results are doubtful; see the notes after them.", "substrate": {"formula": "CdSe", "space_group": "P6_3mc", "lattice_lengths_A": [4.328, 4.328, 7.049], "face": "(10-10)", "cells_in_the_ending": 1, "outer_planes_before_relaxing": "CdSe, CdSe at 1.2 Å", "on_the_relaxed_bare_face": "each element's outermost atom lies at a depth of 0.0 Å for Se and 0.8 Å for Cd", "hse06_gap_eV": 1.46, "r2scan_rvv10_gap_without_spin_orbit_coupling_eV": 1.08, "spin_orbit_coupling_included": true, "bare_ionisation_energy_eV": 6.23, "bare_electron_affinity_eV": 4.77}, "film": {"formula": "In2Si2O7", "space_group": "C2/m", "lattice_lengths_A": [6.643, 8.621, 4.704], "face": "(010)", "cells_in_the_ending": 1, "outer_planes_before_relaxing": "In, O₂ at 0.3 Å, Si₂O₃ at 1.7 Å", "on_the_relaxed_bare_face": "each element's outermost atom lies at a depth of 0.0 Å for O, 0.1 Å for In and 1.3 Å for Si", "note": "The lattice lengths are the unstrained crystal's, and the bare levels the strained film's.", "hse06_gap_eV": 4.78, "r2scan_rvv10_gap_without_spin_orbit_coupling_eV": 3.6, "spin_orbit_coupling_included": true, "bare_ionisation_energy_eV": 7.89, "bare_electron_affinity_eV": 3.11}, "fit": "3 cells of In₂Si₂O₇(010) on 3 of CdSe(10-10), with [101] along [0001], in 91.5 Å² and 237 atoms; the film is strained by +4.7% and −4.4% in the plane and +0.1% along its normal", "values": {"valence_offset_eV": -2.19, "conduction_offset_eV": 1.14, "work_of_separation_J_per_m2": 1.16, "shortest_distance_across_A": 2.17, "interface_dipole_eV": -0.52, "alignment": "straddling (type I), with the lower conduction edge in CdSe and the higher valence edge in CdSe"}, "standard_errors": {}, "definitions": {"valence_offset_eV": "The film's valence edge less the substrate's.", "conduction_offset_eV": "The film's conduction edge less the substrate's.", "work_of_separation_J_per_m2": "The energy to part the interface into two relaxed slabs, with the film still strained.", "shortest_distance_across_A": "The shortest distance between an atom of the substrate and one of the film.", "interface_dipole_eV": "How far joining raises the film's levels against the substrate's, from where a common vacuum level puts them."}, "search": ["the learned potential PET-MAD, with D3's dispersion, relaxed 32 placings, and has a work of separation of 1.14 J/m² for this one", "CdSe ends, before relaxing and in one cell of its face, in CdSe, CdSe at 1.2 Å", "In₂Si₂O₇ ends, before relaxing and in one cell of its face, in In, O₂ at 0.3 Å, Si₂O₃ at 1.7 Å"], "other_endings": [], "bonding": "shortest distance across 2.17 Å (O–Cd, the film's atom first); contacts within 1.17 times their covalent radii and 0.7 Å of both atoms' shortest: O–Cd 5.5 per nm² at 2.17–2.28 Å, In–Se 4.4 per nm² at 2.52–2.85 Å", "structure": {"cell_A": [[0.0, 7.049, 0.0], [-12.985, 0.0, 0.0], [0.0, 0.0, 56.0]], "symbols": "Cd Se Cd Se Cd Se Cd Se Cd Se Cd Se Cd Se Cd Se Cd Se Cd Se Cd Se Cd Se Cd Se Cd Se Cd Se Cd Se Cd Se Cd Se Cd Se Cd Se Cd Se Cd Se Cd Se Cd Se Cd Se Cd Se Cd Se Cd Se Cd Se Cd Se Cd Se Cd Se Cd Se Cd Se Cd Se Cd Se In O O Si Si O O O O O In In O O Si Si O O O O O In In O O Si Si O O O O O In In O O Si Si O O O O O In In O O Si Si O O O O O In In O O Si Si O O O O O In In O O Si Si O O O O O In In O O Si Si O O O O O In In O O Si Si O O O O O In In O O Si Si O O O O O In In O O Si Si O O O O O In In O O Si Si O O O O O In In O O Si Si O O O O O In In O O Si Si O O O O O In In O O Si Si O O O O O In", "substrate_atoms": 72, "positions_from_the_learned_potential_A": [[-6.49, 6.54, 7.77], [-6.49, 4.15, 6.94], [-8.66, 3.52, 8.29], [-8.66, 0.8, 8.41], [-4.33, 7.0, 10.93], [-4.33, 4.35, 10.84], [-6.49, 3.52, 12.12], [-6.49, 0.87, 12.12], [-6.49, 7.05, 14.62], [-6.49, 4.39, 14.62], [-8.66, 3.52, 15.87], [-8.66, 0.87, 15.87], [-4.33, 7.05, 18.37], [-4.33, 4.39, 18.37], [-6.49, 3.52, 19.61], [-6.49, 0.87, 19.61], [-6.49, 7.05, 22.11], [-6.49, 4.39, 22.11], [-8.67, 3.34, 23.25], [-8.64, 0.76, 23.5], [-3.85, 6.88, 25.62], [-4.78, 4.49, 25.84], [-8.51, 2.0, 26.67], [-6.01, 1.22, 26.51], [-2.16, 6.54, 7.77], [-2.16, 4.15, 6.94], [-4.33, 3.52, 8.29], [-4.33, 0.8, 8.41], [-12.98, 7.0, 10.93], [-0.0, 4.35, 10.84], [-2.16, 3.52, 12.12], [-2.16, 0.87, 12.12], [-2.16, 7.05, 14.62], [-2.16, 4.39, 14.62], [-4.33, 3.52, 15.87], [-4.33, 0.87, 15.87], [-0.0, 7.05, 18.37], [-0.0, 4.39, 18.37], [-2.16, 3.52, 19.61], [-2.16, 0.87, 19.61], [-2.16, 7.05, 22.11], [-2.16, 4.39, 22.11], [-4.34, 3.56, 23.37], [-4.3, 0.92, 23.25], [-12.53, 6.64, 25.53], [-0.28, 4.17, 25.9], [-2.62, 3.59, 27.03], [-1.71, 0.99, 26.49], [-10.82, 6.54, 7.77], [-10.82, 4.15, 6.94], [-12.99, 3.52, 8.29], [-12.98, 0.8, 8.41], [-8.66, 7.0, 10.93], [-8.66, 4.35, 10.84], [-10.82, 3.52, 12.12], [-10.82, 0.87, 12.12], [-10.82, 7.05, 14.62], [-10.82, 4.39, 14.62], [-12.99, 3.52, 15.87], [-12.99, 0.87, 15.87], [-8.66, 7.05, 18.37], [-8.66, 4.39, 18.37], [-10.82, 3.52, 19.61], [-10.82, 0.87, 19.61], [-10.82, 7.05, 22.11], [-10.82, 4.39, 22.11], [-0.0, 3.49, 23.35], [-12.96, 0.84, 23.27], [-7.03, 5.81, 26.88], [-9.16, 4.43, 26.07], [-11.98, 2.54, 27.66], [-10.52, 0.4, 26.94], [-10.14, 4.99, 48.94], [-12.12, 4.48, 49.06], [-12.48, 0.79, 49.06], [-11.53, 0.68, 47.72], [-0.08, 4.6, 47.72], [-1.48, 3.81, 48.03], [-10.89, 6.24, 47.44], [-0.73, 6.08, 47.45], [-12.35, 1.12, 46.37], [-12.25, 4.15, 46.37], [-10.13, 4.99, 45.9], [-3.64, 4.99, 44.92], [-10.05, 6.6, 44.59], [-1.56, 5.72, 44.59], [-0.69, 5.33, 43.27], [-10.92, 6.99, 43.26], [-12.3, 6.16, 43.27], [-0.11, 3.8, 43.26], [-11.5, 1.47, 43.26], [-1.55, 5.72, 41.92], [-10.07, 6.61, 41.92], [-3.64, 4.99, 41.63], [-10.13, 4.99, 40.58], [-12.23, 4.26, 40.29], [-12.37, 1.02, 40.29], [-11.51, 0.63, 38.95], [-0.1, 4.64, 38.95], [-1.48, 3.81, 38.95], [-10.93, 6.15, 38.95], [-0.68, 6.17, 38.95], [-12.37, 1.02, 37.6], [-12.23, 4.26, 37.6], [-10.13, 4.99, 37.32], [-3.64, 4.99, 36.26], [-10.07, 6.61, 35.98], [-1.54, 5.71, 35.98], [-0.69, 5.33, 34.63], [-10.92, 6.99, 34.63], [-12.3, 6.16, 34.63], [-0.11, 3.8, 34.63], [-11.5, 1.47, 34.63], [-1.53, 5.67, 33.28], [-10.06, 6.59, 33.29], [-3.64, 4.98, 33.01], [-1.45, 0.27, 32.03], [-12.25, 4.14, 31.53], [-12.36, 0.94, 31.8], [-11.58, 0.7, 30.39], [-0.05, 4.59, 30.17], [-10.28, 1.66, 30.31], [-10.87, 6.27, 30.35], [-0.71, 6.07, 30.36], [-12.59, 1.08, 29.17], [-12.04, 4.41, 28.86], [-1.62, 0.22, 28.89], [-1.48, 0.29, 48.94], [-3.46, 6.83, 49.06], [-3.82, 3.14, 49.06], [-2.87, 3.03, 47.72], [-4.41, 6.95, 47.72], [-5.81, 6.16, 48.03], [-2.23, 1.54, 47.44], [-5.05, 1.38, 47.45], [-3.69, 3.47, 46.37], [-3.59, 6.5, 46.37], [-1.48, 0.29, 45.9], [-7.97, 0.29, 44.92], [-1.39, 1.9, 44.59], [-5.89, 1.02, 44.59], [-5.02, 0.63, 43.27], [-2.26, 2.29, 43.26], [-3.64, 1.46, 43.27], [-4.44, 6.15, 43.26], [-2.85, 3.82, 43.26], [-5.87, 1.02, 41.92], [-1.41, 1.91, 41.92], [-7.97, 0.29, 41.63], [-1.48, 0.29, 40.58], [-3.57, 6.61, 40.29], [-3.71, 3.37, 40.29], [-2.85, 2.98, 38.95], [-4.43, 6.99, 38.95], [-5.8, 6.16, 38.95], [-2.27, 1.45, 38.95], [-5.01, 1.47, 38.95], [-3.71, 3.37, 37.6], [-3.57, 6.61, 37.6], [-1.48, 0.29, 37.32], [-7.97, 0.29, 36.26], [-1.41, 1.91, 35.98], [-5.87, 1.02, 35.98], [-5.02, 0.63, 34.63], [-2.26, 2.29, 34.63], [-3.64, 1.46, 34.63], [-4.44, 6.15, 34.63], [-2.85, 3.82, 34.63], [-5.89, 1.03, 33.3], [-1.41, 1.93, 33.29], [-7.98, 0.29, 32.98], [-5.82, 2.65, 31.96], [-3.52, 6.62, 31.74], [-3.65, 3.51, 31.51], [-2.81, 2.99, 30.22], [-4.4, 6.92, 30.39], [-1.41, 3.75, 29.83], [-2.23, 1.49, 30.46], [-5.03, 1.4, 30.44], [-3.71, 3.09, 28.84], [-3.61, 6.59, 29.03], [-5.83, 2.37, 28.8], [-5.81, 2.64, 48.94], [-7.79, 2.13, 49.06], [-8.15, 5.49, 49.06], [-7.2, 5.38, 47.72], [-8.74, 2.25, 47.72], [-10.13, 1.46, 48.03], [-6.56, 3.89, 47.44], [-9.38, 3.73, 47.45], [-8.02, 5.82, 46.37], [-7.92, 1.8, 46.37], [-5.81, 2.64, 45.9], [-12.3, 2.64, 44.92], [-5.72, 4.25, 44.59], [-10.22, 3.37, 44.59], [-9.35, 2.98, 43.27], [-6.59, 4.64, 43.26], [-7.97, 3.81, 43.27], [-8.77, 1.45, 43.26], [-7.18, 6.17, 43.26], [-10.2, 3.37, 41.92], [-5.74, 4.26, 41.92], [-12.3, 2.64, 41.63], [-5.81, 2.64, 40.58], [-7.9, 1.91, 40.29], [-8.04, 5.71, 40.29], [-7.18, 5.33, 38.95], [-8.76, 2.29, 38.95], [-10.13, 1.46, 38.95], [-6.6, 3.8, 38.95], [-9.34, 3.82, 38.95], [-8.04, 5.72, 37.6], [-7.9, 1.91, 37.6], [-5.8, 2.64, 37.32], [-12.3, 2.64, 36.26], [-5.74, 4.26, 35.98], [-10.2, 3.37, 35.98], [-9.35, 2.98, 34.63], [-6.59, 4.64, 34.63], [-7.97, 3.81, 34.63], [-8.77, 1.45, 34.63], [-7.18, 6.17, 34.63], [-10.21, 3.38, 33.28], [-5.73, 4.25, 33.29], [-12.3, 2.65, 33.02], [-10.15, 4.98, 31.92], [-7.96, 1.92, 31.6], [-8.05, 5.69, 31.64], [-7.15, 5.3, 30.32], [-8.82, 2.36, 30.26], [-5.77, 6.09, 30.51], [-6.54, 3.76, 30.26], [-9.32, 3.93, 30.23], [-7.87, 5.73, 28.92], [-8.01, 1.99, 28.9], [-10.02, 5.3, 28.65]], "relaxed_positions_A": [[-6.49, 6.54, 7.77], [-6.49, 4.15, 6.94], [-8.66, 3.52, 8.29], [-8.66, 0.8, 8.41], [-4.33, 7.0, 10.93], [-4.33, 4.35, 10.84], [-6.49, 3.52, 12.12], [-6.49, 0.87, 12.12], [-6.49, 7.05, 14.62], [-6.49, 4.39, 14.62], [-8.66, 3.52, 15.87], [-8.66, 0.87, 15.87], [-4.33, 7.05, 18.37], [-4.33, 4.39, 18.37], [-6.49, 3.52, 19.61], [-6.49, 0.87, 19.61], [-6.49, 7.05, 22.11], [-6.49, 4.39, 22.11], [-8.67, 3.33, 23.23], [-8.64, 0.76, 23.5], [-3.85, 6.89, 25.63], [-4.78, 4.49, 25.84], [-8.52, 1.98, 26.69], [-6.03, 1.18, 26.52], [-2.16, 6.54, 7.77], [-2.16, 4.15, 6.94], [-4.33, 3.52, 8.29], [-4.33, 0.8, 8.41], [-12.98, 7.0, 10.93], [-0.0, 4.35, 10.84], [-2.16, 3.52, 12.12], [-2.16, 0.87, 12.12], [-2.16, 7.05, 14.62], [-2.16, 4.39, 14.62], [-4.33, 3.52, 15.87], [-4.33, 0.87, 15.87], [0.0, 7.05, 18.37], [0.0, 4.39, 18.37], [-2.16, 3.52, 19.61], [-2.16, 0.87, 19.61], [-2.16, 7.05, 22.11], [-2.16, 4.39, 22.11], [-4.34, 3.55, 23.37], [-4.29, 0.92, 23.25], [-12.55, 6.66, 25.52], [-0.28, 4.19, 25.9], [-2.61, 3.63, 27.06], [-1.72, 1.01, 26.49], [-10.82, 6.54, 7.77], [-10.82, 4.15, 6.94], [-12.99, 3.52, 8.29], [-12.98, 0.8, 8.41], [-8.66, 7.0, 10.93], [-8.66, 4.35, 10.84], [-10.82, 3.52, 12.12], [-10.82, 0.87, 12.12], [-10.82, 7.05, 14.62], [-10.82, 4.39, 14.62], [-12.99, 3.52, 15.87], [-12.99, 0.87, 15.87], [-8.66, 7.05, 18.37], [-8.66, 4.39, 18.37], [-10.82, 3.52, 19.61], [-10.82, 0.87, 19.61], [-10.82, 7.05, 22.11], [-10.82, 4.39, 22.11], [-0.0, 3.49, 23.35], [-12.96, 0.85, 23.26], [-7.02, 5.78, 26.9], [-9.16, 4.4, 26.09], [-11.99, 2.55, 27.67], [-10.55, 0.4, 26.95], [-10.14, 4.98, 48.95], [-12.12, 4.47, 49.07], [-12.48, 0.79, 49.07], [-11.53, 0.67, 47.73], [-0.08, 4.59, 47.73], [-1.48, 3.81, 48.03], [-10.89, 6.23, 47.45], [-0.73, 6.08, 47.45], [-12.35, 1.12, 46.37], [-12.25, 4.14, 46.37], [-10.14, 4.98, 45.9], [-3.64, 4.98, 44.92], [-10.05, 6.6, 44.6], [-1.56, 5.72, 44.6], [-0.69, 5.32, 43.27], [-10.92, 6.99, 43.27], [-12.3, 6.16, 43.27], [-0.11, 3.79, 43.27], [-11.51, 1.47, 43.27], [-1.55, 5.71, 41.92], [-10.07, 6.6, 41.92], [-3.64, 4.98, 41.64], [-10.14, 4.98, 40.58], [-12.23, 4.25, 40.3], [-12.37, 1.01, 40.3], [-11.51, 0.63, 38.95], [-0.1, 4.64, 38.95], [-1.48, 3.81, 38.95], [-10.93, 6.14, 38.95], [-0.68, 6.17, 38.95], [-12.37, 1.01, 37.61], [-12.23, 4.25, 37.6], [-10.13, 4.98, 37.32], [-3.64, 4.98, 36.26], [-10.07, 6.6, 35.98], [-1.55, 5.71, 35.98], [-0.69, 5.32, 34.64], [-10.92, 6.99, 34.63], [-12.3, 6.16, 34.64], [-0.11, 3.79, 34.63], [-11.51, 1.47, 34.63], [-1.53, 5.67, 33.29], [-10.06, 6.58, 33.29], [-3.64, 4.98, 33.01], [-1.45, 0.26, 32.02], [-12.26, 4.15, 31.55], [-12.36, 0.92, 31.81], [-11.58, 0.69, 30.39], [-0.05, 4.58, 30.17], [-10.29, 1.66, 30.32], [-10.87, 6.27, 30.36], [-0.71, 6.07, 30.36], [-12.6, 1.08, 29.19], [-12.03, 4.4, 28.88], [-1.62, 0.22, 28.89], [-1.48, 0.28, 48.95], [-3.46, 6.82, 49.07], [-3.83, 3.14, 49.07], [-2.88, 3.02, 47.73], [-4.41, 6.94, 47.73], [-5.81, 6.16, 48.03], [-2.24, 1.53, 47.45], [-5.06, 1.38, 47.45], [-3.69, 3.47, 46.37], [-3.59, 6.49, 46.37], [-1.48, 0.28, 45.9], [-7.97, 0.28, 44.92], [-1.4, 1.9, 44.6], [-5.89, 1.02, 44.6], [-5.02, 0.63, 43.27], [-2.27, 2.29, 43.27], [-3.64, 1.46, 43.27], [-4.44, 6.14, 43.27], [-2.85, 3.82, 43.27], [-5.87, 1.01, 41.92], [-1.41, 1.9, 41.92], [-7.97, 0.28, 41.64], [-1.48, 0.28, 40.58], [-3.57, 6.6, 40.3], [-3.71, 3.36, 40.3], [-2.86, 2.97, 38.95], [-4.43, 6.99, 38.95], [-5.81, 6.16, 38.95], [-2.28, 1.45, 38.95], [-5.01, 1.47, 38.95], [-3.71, 3.36, 37.61], [-3.58, 6.6, 37.6], [-1.48, 0.28, 37.32], [-7.97, 0.28, 36.26], [-1.41, 1.9, 35.98], [-5.87, 1.01, 35.98], [-5.02, 0.63, 34.64], [-2.27, 2.29, 34.63], [-3.64, 1.46, 34.64], [-4.44, 6.14, 34.63], [-2.85, 3.82, 34.63], [-5.89, 1.03, 33.3], [-1.41, 1.93, 33.3], [-7.98, 0.28, 32.98], [-5.82, 2.64, 31.96], [-3.52, 6.63, 31.75], [-3.65, 3.49, 31.53], [-2.82, 2.98, 30.23], [-4.4, 6.92, 30.4], [-1.41, 3.74, 29.83], [-2.24, 1.48, 30.46], [-5.03, 1.4, 30.44], [-3.72, 3.1, 28.86], [-3.61, 6.57, 29.04], [-5.82, 2.38, 28.79], [-5.81, 2.63, 48.95], [-7.79, 2.12, 49.07], [-8.15, 5.49, 49.07], [-7.2, 5.37, 47.73], [-8.74, 2.24, 47.73], [-10.14, 1.46, 48.03], [-6.56, 3.88, 47.45], [-9.38, 3.73, 47.45], [-8.02, 5.82, 46.37], [-7.92, 1.79, 46.37], [-5.81, 2.63, 45.9], [-12.3, 2.63, 44.92], [-5.72, 4.25, 44.6], [-10.22, 3.37, 44.6], [-9.35, 2.97, 43.27], [-6.59, 4.64, 43.27], [-7.97, 3.81, 43.27], [-8.77, 1.45, 43.27], [-7.18, 6.17, 43.27], [-10.2, 3.36, 41.92], [-5.74, 4.25, 41.92], [-12.3, 2.63, 41.64], [-5.81, 2.63, 40.58], [-7.9, 1.9, 40.3], [-8.04, 5.71, 40.3], [-7.18, 5.32, 38.95], [-8.76, 2.29, 38.95], [-10.13, 1.46, 38.95], [-6.6, 3.79, 38.95], [-9.34, 3.82, 38.95], [-8.04, 5.71, 37.61], [-7.9, 1.9, 37.6], [-5.81, 2.63, 37.32], [-12.3, 2.63, 36.26], [-5.74, 4.25, 35.98], [-10.2, 3.36, 35.98], [-9.35, 2.97, 34.64], [-6.59, 4.64, 34.63], [-7.97, 3.81, 34.64], [-8.77, 1.45, 34.63], [-7.18, 6.17, 34.63], [-10.21, 3.38, 33.29], [-5.73, 4.24, 33.29], [-12.3, 2.64, 33.02], [-10.15, 4.98, 31.92], [-7.96, 1.92, 31.61], [-8.05, 5.68, 31.66], [-7.14, 5.29, 30.33], [-8.83, 2.36, 30.27], [-5.76, 6.09, 30.54], [-6.54, 3.76, 30.26], [-9.32, 3.93, 30.23], [-7.87, 5.73, 28.94], [-8.0, 1.98, 28.91], [-10.01, 5.3, 28.65]], "largest_force_eV_per_A": 0.03}, "notes_on_the_results": {"warnings": ["The joined cell has rearranged, moving an atom of Cd in CdSe by 2.6 Å, and another search could end elsewhere."]}, "run_times": ["structure search with the learned potential PET-MAD and D3 (237 atoms): 745 s on 16 vCPUs (AMD EPYC).", "r²SCAN+rVV10 potentials and edges of a bulk crystal in our DFT code, 2 runs (4 to 11 atoms): 6 to 7 s each on 16 vCPUs (AMD EPYC).", "HSE06 band edges of a bulk crystal in our DFT code, 2 runs (4 to 11 atoms): 8 to 26 s each on 16 vCPUs (AMD EPYC, Intel Xeon).", "r²SCAN+rVV10 relaxation of a slab in our DFT code, 3 runs (72 to 237 atoms): 111 to 841 s each on 16 vCPUs (AMD EPYC, Intel Xeon).", "r²SCAN+rVV10 single point of a slab in our DFT code, 3 runs (72 to 237 atoms): 73 to 825 s each on 16 vCPUs (AMD EPYC)."]}